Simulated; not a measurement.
{"formula": "Ca2Pd3Bi4", "space_group": "I4/mmm", "property": "Bader charges", "method": {"name": "r²SCAN+rVV10, with Bader's analysis of the density", "program": "our DFT code", "known_error": "In our tests on over 100 crystals, our DFT code's and VASP's mean charges of an element differed by 0.01 e in the median, and by about 0.3 e at most, in perchlorates, where our DFT code's match a calculation with all the electrons."}, "notes": ["Sites are numbered by element in the order of the structure's list, and are given only where an element's atoms differ by 0.05 e or more.", "A Bader charge is not an oxidation state: in a salt it's usually smaller, and in an alloy it also counts how the atoms share the space.", "Our own script averages the atoms' charges, and gives any maximum of the density on a bond between two like atoms of a non-metal or metalloid to those atoms.", "Electrons between the atoms, as in an electride, count as an atom's unless the density has a maximum there.", "The values leave out spin–orbit coupling."], "structure": {"cell": {"a": 4.65, "c": 41.646}, "sites": [["Ca", "4e", 0, 0, 0.0513], ["Ca", "4e", 0, 0, 0.1871], ["Pd", "4c", 0, 0.5, 0], ["Pd", "4d", 0, 0.5, 0.25], ["Pd", "4e", 0, 0, 0.3475], ["Bi", "4e", 0, 0, 0.284], ["Bi", "4e", 0, 0, 0.4609], ["Bi", "8g", 0, 0.5, 0.1168]], "relaxed_in": "r²SCAN+rVV10", "starting_structure": "a guess, made by putting other elements into another crystal's structure, and relaxing or resizing it with learned potentials"}, "values": {"mean_charges_e": {"Ca": 1.43, "Pd": -0.68, "Bi": -0.2}, "charges_of_unlike_sites_e": {"Ca1": 1.41, "Ca2": 1.46, "Pd1": -0.68, "Pd2": -0.6, "Pd3": -0.77, "Bi1": -0.09, "Bi2": -0.3, "Bi3": -0.21}, "mean_basin_volumes_Å3": {"Ca": 15.2, "Pd": 23.3, "Bi": 31.2}}, "ground_state": {"method": "r²SCAN+rVV10", "program": "our DFT code", "energy_above_hull_meV_per_atom": 37, "magnetic_order": "none"}, "run_times": {"this_property": ["Our DFT code, r²SCAN+rVV10 single point with Bader charges (18 atoms, 256 k-points): 44 s on 16 vCPUs (Intel Xeon)."]}}